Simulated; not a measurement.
{"series": "Thermal ALD on Mo(111) from MoCp(CO)2(NO)", "what_changes": "the co-reactant", "about": "These values are gathered from the members' own records, and the series may have further members that aren't given here. A pair of members is compared in the methods that have both. The methods disagree on it if two put it in opposite orders, each by more than any stated margin, and it's otherwise too close to tell if one is within that margin. Signs are counted likewise. A percentage is null where the mean size is within the margin. Agreement between methods doesn't show that they're right.", "quantities": [{"quantity": "the lowest temperature at which the film grows, limited or not, in K", "methods_and_checks": ["Our own mean-field simulations of thermal ALD on one face of the film, every 25 °C from 50 to 650 °C, with rate constants from plane-wave DFT: rev-vdW-DF2's structures and vibrations, and each functional's single points. Doses are 10 Pa of the precursor for 2 s and 100 Pa of each co-reactant for 10 s. optB88-vdW is close kin to rev-vdW-DF2, and RPBE has no dispersion, which can give a molecule a false barrier to landing. The model has only the film's own surface and buries free carbon only where a quantity says so, so it can miss the decomposition that ends a real window. It assumes that by-products never return, so that an uphill cycle can run, that a dose of Si or B limits itself, and that just one layer of a compound film can react in a cycle, and mixes freely. It also assumes that H and a co-reactant's own species don't crowd the precursor's, though in DFT's layers they do. Many windows rest on that, so a note gives rev-vdW-DF2's value with shared crowding where it differs. Each cycle has its own list of steps, whose choice can change a carbon-bearing precursor's growth hundreds of times, and decide whether there is any. A full layer can jam, since a step's products need their whole size in it, which can give a false lack of growth. Growth can be very sensitive to those sizes: making one residue 7% smaller cut one cycle's a hundredfold, and giving fragments that differ only in H their own sizes, in place of one, moved some onsets by over 200 K, in several functionals alike. Growth counts as the film's where it's near its composition, the precursor doesn't go on depositing with its residues, and no one foreign solid stays favoured, with over one atom a nm² of its foreign elements on the face, through all the doses (in unlimited growth, the precursor's) of the last cycle, or of most of the last ones where they swing. One usually is after some dose, so a real film may be impure. Growth doesn't count as self-limited where a longer dose of the precursor, or of a co-reactant with Al or Zn, was found to raise the deposit steeply, to several layers. All four functionals put every checked deposition from a halide, a carbonyl or RuO4 too far uphill, by about half of its enthalpy's mean size, so a lack of growth, or etching, may be false even where they agree. This model missed our pass mark against published processes (70% of each outcome right, and temperatures within 50 K, better than guessing their median and 75% in order). So did an earlier version, whose cases guided its changes. It ran at its own doses, on flat faces, and is fitted to no case, but wasn't built blind to any. Growth counted, self-limited or not, at any temperature that the paper tried, unless one foreign solid stayed favoured. The figures are rev-vdW-DF2's. Its new cases are too few for a pass. Of 6 processes that grew the metal, it grew it in 3, but all of those are just old cases with one more dose. In 6 that grew an oxide or a nitride, it grew no metal, but nothing else either. For 7 precursors, its temperatures of decomposition were a mean 219 K from the published ones (42% of the absolute temperature; +162 K with its sign), or 120 K (23%; +40 K) if their carbon can become graphite, against 85 K for guessing their median. Many of the published ones are only upper bounds, and one is disputed. On the old cases, which are no test of the changes, it grew the metal in 19 of the 24 that did (RPBE in 4, and rev-vdW-DF2 in 2 if every adsorbate crowds every other), and wrongly in 3 of the 11 that didn't. It was off by 78 K (16%; +58 K) in 18 lowest reported temperatures of growth, against 47 K for guessing, and by 267 K (50%; +255 K) in 8 of decomposition, or 126 K (24%; +37 K) with graphite, against 86 K. Temperatures outside 50 to 650 °C count as those ends, and without graphite 9 of the 15 precursors didn't decompose below 650 °C. Most of the processes that grew the metal burn the ligands of Ru, Rh or Ir, and none confirms the model's growth from a chloride, or of a silicide or an aluminide. The model also missed our pass mark on published processes for Co, Cu, Ni, Pt, W and four nitrides, with no silicide or aluminide among them. They were listed beforehand, but the model was then changed after runs on closely related cycles, and a few weren't calculated. In rev-vdW-DF2 it grew the metal in 13 of 15 that did (7 if every adsorbate crowds every other, and 4 in RPBE), though two of those were only a Cu precursor's own decomposition. The count stayed at 13 until more of nitrogen's steps were added, which made it 14, but that came after these results had been seen, so the gain is no test. It grew the metal in just 2 of 12 more that had been set aside as poorer tests. It grew a conducting nitride in 2 of 10 that did, and only from 450 °C. Of 28 that gave an oxide, another nitride or nothing, it wrongly grew the conductor in 11 (4 with that crowding), and nothing in 14. With O₂ or O₃ as the only co-reactant, all 12 processes of Co, Cu, Ni and W really gave oxides, but it gave the metal in 7. It was off by a mean 122 K (23% of the absolute temperature; +89 K with its sign) in 11 lowest reported temperatures of growth, most of all on the nitrides, against 79 K for guessing their median. In 11 temperatures of decomposition, many only bounds and none on Cu or Ni, it was off by 264 K (51%; +264 K), or 135 K (26%; +84 K) with graphite, against 66 K. Those figures count as 650 °C the 2 that didn't grow below that, and the 7 that didn't decompose (1 with graphite)."], "members": [{"member": "CH3OH", "note": "None up to 923 K in rev-vdW-DF2, r²SCAN+rVV10, optB88-vdW and RPBE. As the precursor lands, a ligand already lets go of much of its hold on the metal, so its binding includes that, and its first barriers aren't those of the whole molecule. Whether a search finds such a form is partly chance, and can make similar precursors' binding differ by over 2 eV. The precursor's carbon has no sink in the model's main runs, so any that stays shuts the face, and limits the growth by assumption. A lack of deposition by the precursor alone, or a window's upper end, is therefore no sign that it's stable. In the other limit, if its carbon can also become graphite with no barrier, which may be too easy, the precursor alone first goes on depositing at 300 °C in rev-vdW-DF2. Only bare C atoms and chains become graphite, so any other fragments can jam the face, and delay that by over 100 K."}, {"member": "H2", "note": "None up to 923 K in rev-vdW-DF2, r²SCAN+rVV10, optB88-vdW and RPBE. As the precursor lands, a ligand already lets go of much of its hold on the metal, so its binding includes that, and its first barriers aren't those of the whole molecule. Whether a search finds such a form is partly chance, and can make similar precursors' binding differ by over 2 eV. The precursor's carbon has no sink in the model's main runs, so any that stays shuts the face, and limits the growth by assumption. A lack of deposition by the precursor alone, or a window's upper end, is therefore no sign that it's stable. In the other limit, if its carbon can also become graphite with no barrier, which may be too easy, the precursor alone first goes on depositing at 300 °C in rev-vdW-DF2. Only bare C atoms and chains become graphite, so any other fragments can jam the face, and delay that by over 100 K."}, {"member": "H2O", "note": "With shared crowding, none. The cycles already deposit from 473 K in rev-vdW-DF2 (solid MoO2), 498 K in r²SCAN+rVV10 (solid MoO2), 473 K in optB88-vdW (solid MoO2) and 448 K in RPBE (solid C), and only the favouring of that solid keeps this from counting. How much of it would form wasn't calculated. At 375 °C rev-vdW-DF2 favours solid C after MoCp(CO)2(NO), by 0.70 eV an atom; and MoO2 after H2O, by 0.63 eV an atom. The model keeps such atoms on top, for another dose to remove, so a real film may be less pure, or that solid. As the precursor lands, a ligand already lets go of much of its hold on the metal, so its binding includes that, and its first barriers aren't those of the whole molecule. Whether a search finds such a form is partly chance, and can make similar precursors' binding differ by over 2 eV. The precursor's carbon has no sink in the model's main runs, so any that stays shuts the face, and limits the growth by assumption. A lack of deposition by the precursor alone, or a window's upper end, is therefore no sign that it's stable. In the other limit, if its carbon can also become graphite with no barrier, which may be too easy, the precursor alone first goes on depositing at 300 °C in rev-vdW-DF2. Only bare C atoms and chains become graphite, so any other fragments can jam the face, and delay that by over 100 K. Near or below the simulated amounts of N* and O*, DFT's layers rebuild the face or react, so their saturation is unsure, and a real face may go on reacting.", "rev-vdW-DF2": 598.0, "r²SCAN+rVV10": 648.0, "optB88-vdW": 623.0, "RPBE": 523.0}, {"member": "HCOOH", "note": "With shared crowding, none. The cycles already deposit from 473 K in rev-vdW-DF2 (solid MoO2), 523 K in r²SCAN+rVV10 (solid MoC), 448 K in optB88-vdW (solid MoO2) and 473 K in RPBE (solid Mo2C), and only the favouring of that solid keeps this from counting. How much of it would form wasn't calculated. As the precursor lands, a ligand already lets go of much of its hold on the metal, so its binding includes that, and its first barriers aren't those of the whole molecule. Whether a search finds such a form is partly chance, and can make similar precursors' binding differ by over 2 eV. The precursor's carbon has no sink in the model's main runs, so any that stays shuts the face, and limits the growth by assumption. A lack of deposition by the precursor alone, or a window's upper end, is therefore no sign that it's stable. In the other limit, if its carbon can also become graphite with no barrier, which may be too easy, the precursor alone first goes on depositing at 300 °C in rev-vdW-DF2. Only bare C atoms and chains become graphite, so any other fragments can jam the face, and delay that by over 100 K. At 275 °C in r²SCAN+rVV10 the cycles don't settle, but swing, and their mean is given. Such swings need the model's uniform layer, and may not be real. Near or below the simulated amounts of N* and O*, DFT's layers rebuild the face or react, so their saturation is unsure, and a real face may go on reacting.", "rev-vdW-DF2": 823.0, "r²SCAN+rVV10": 823.0, "optB88-vdW": 873.0, "RPBE": 673.0}, {"member": "N2H4", "note": "None up to 923 K in rev-vdW-DF2, r²SCAN+rVV10, optB88-vdW and RPBE. The cycles already deposit from 898 K in optB88-vdW (solid Mo2C) and 848 K in RPBE (solid Mo2C), and only the favouring of that solid keeps this from counting. How much of it would form wasn't calculated. As the precursor lands, a ligand already lets go of much of its hold on the metal, so its binding includes that, and its first barriers aren't those of the whole molecule. Whether a search finds such a form is partly chance, and can make similar precursors' binding differ by over 2 eV. The precursor's carbon has no sink in the model's main runs, so any that stays shuts the face, and limits the growth by assumption. A lack of deposition by the precursor alone, or a window's upper end, is therefore no sign that it's stable. In the other limit, if its carbon can also become graphite with no barrier, which may be too easy, the precursor alone first goes on depositing at 300 °C in rev-vdW-DF2. Only bare C atoms and chains become graphite, so any other fragments can jam the face, and delay that by over 100 K. Near or below the simulated amounts of N*, DFT's layers rebuild the face or react, so their saturation is unsure, and a real face may go on reacting."}, {"member": "NH3", "note": "None up to 923 K in rev-vdW-DF2, r²SCAN+rVV10, optB88-vdW and RPBE. The cycles already deposit from 898 K in RPBE (solid Mo2C), and only the favouring of that solid keeps this from counting. How much of it would form wasn't calculated. As the precursor lands, a ligand already lets go of much of its hold on the metal, so its binding includes that, and its first barriers aren't those of the whole molecule. Whether a search finds such a form is partly chance, and can make similar precursors' binding differ by over 2 eV. The precursor's carbon has no sink in the model's main runs, so any that stays shuts the face, and limits the growth by assumption. A lack of deposition by the precursor alone, or a window's upper end, is therefore no sign that it's stable. In the other limit, if its carbon can also become graphite with no barrier, which may be too easy, the precursor alone first goes on depositing at 300 °C in rev-vdW-DF2. Only bare C atoms and chains become graphite, so any other fragments can jam the face, and delay that by over 100 K. Near or below the simulated amounts of N*, DFT's layers rebuild the face or react, so their saturation is unsure, and a real face may go on reacting."}, {"member": "O2", "note": "With shared crowding, none. The cycles already deposit from 573 K in rev-vdW-DF2 (solid MoO2), 573 K in r²SCAN+rVV10 (solid MoO2), 573 K in optB88-vdW (solid MoO2) and 623 K in RPBE (solid Mo4O11), and only the favouring of that solid keeps this from counting. How much of it would form wasn't calculated. At 375 °C rev-vdW-DF2 favours solid C after MoCp(CO)2(NO), by 0.74 eV an atom; and MoO2 after O2, by 1.53 eV an atom. The model keeps such atoms on top, for another dose to remove, so a real film may be less pure, or that solid. With O2 or O3 alone, all 12 checked published processes of Co, Cu, Ni and W gave oxides, which can't grow in these cycles, so the growth of metallic Mo is probably false. As the precursor lands, a ligand already lets go of much of its hold on the metal, so its binding includes that, and its first barriers aren't those of the whole molecule. Whether a search finds such a form is partly chance, and can make similar precursors' binding differ by over 2 eV. The precursor's carbon has no sink in the model's main runs, so any that stays shuts the face, and limits the growth by assumption. A lack of deposition by the precursor alone, or a window's upper end, is therefore no sign that it's stable. In the other limit, if its carbon can also become graphite with no barrier, which may be too easy, the precursor alone first goes on depositing at 300 °C in rev-vdW-DF2. Only bare C atoms and chains become graphite, so any other fragments can jam the face, and delay that by over 100 K. MoO3 leaves as fast as its vapour pressure in the model allows at 625 to 650 °C in rev-vdW-DF2; 350 to 375 °C in RPBE. That rate is an upper bound, and the pressure can be several powers of ten off, so any etching, onset or end of growth there is unsure. Up to 400 °C the film is etched as MoO3 in only some functionals (375 °C in RPBE), so that may be their error. At 375 °C that gas's vapour pressure is about 1e-15 Pa in rev-vdW-DF2, 1e-18 Pa in r²SCAN+rVV10, 1e-16 Pa in optB88-vdW and 1e-4 Pa in RPBE. Near or below the simulated amounts of O*, DFT's layers rebuild the face or react, so their saturation is unsure, and a real face may go on reacting.", "rev-vdW-DF2": 598.0, "r²SCAN+rVV10": 648.0, "optB88-vdW": 623.0, "RPBE": 698.0}, {"member": "O2 and then H2", "note": "With shared crowding, 898 K. The cycles already deposit from 548 K in rev-vdW-DF2 (solid MoO2), 573 K in r²SCAN+rVV10 (solid MoO2) and 548 K in optB88-vdW (solid MoO2), and only the favouring of that solid keeps this from counting. How much of it would form wasn't calculated. At 375 °C rev-vdW-DF2 favours solid C after MoCp(CO)2(NO), by 0.74 eV an atom; and MoO2 after O2, by 1.53 eV an atom. The model keeps such atoms on top, for another dose to remove, so a real film may be less pure, or that solid. As the precursor lands, a ligand already lets go of much of its hold on the metal, so its binding includes that, and its first barriers aren't those of the whole molecule. Whether a search finds such a form is partly chance, and can make similar precursors' binding differ by over 2 eV. The precursor's carbon has no sink in the model's main runs, so any that stays shuts the face, and limits the growth by assumption. A lack of deposition by the precursor alone, or a window's upper end, is therefore no sign that it's stable. In the other limit, if its carbon can also become graphite with no barrier, which may be too easy, the precursor alone first goes on depositing at 300 °C in rev-vdW-DF2. Only bare C atoms and chains become graphite, so any other fragments can jam the face, and delay that by over 100 K. MoO3 leaves as fast as its vapour pressure in the model allows at 625 to 650 °C in rev-vdW-DF2; 300 to 375 °C in RPBE. That rate is an upper bound, and the pressure can be several powers of ten off, so any etching, onset or end of growth there is unsure. At 325 °C in RPBE the cycles don't settle, but swing, and their mean is given. Such swings need the model's uniform layer, and may not be real. Up to 400 °C the film is etched as MoO3 in only some functionals (375 °C in RPBE), so that may be their error. At 375 °C that gas's vapour pressure is about 1e-15 Pa in rev-vdW-DF2, 1e-18 Pa in r²SCAN+rVV10, 1e-16 Pa in optB88-vdW and 1e-4 Pa in RPBE. Near or below the simulated amounts of O*, DFT's layers rebuild the face or react, so their saturation is unsure, and a real face may go on reacting.", "rev-vdW-DF2": 598.0, "r²SCAN+rVV10": 623.0, "optB88-vdW": 623.0, "RPBE": 598.0}, {"member": "O3", "note": "With shared crowding, none. The cycles already deposit from 573 K in rev-vdW-DF2 (solid MoO2), 573 K in r²SCAN+rVV10 (solid MoO2), 573 K in optB88-vdW (solid MoO2) and 623 K in RPBE (solid Mo4O11), and only the favouring of that solid keeps this from counting. How much of it would form wasn't calculated. At 375 °C rev-vdW-DF2 favours solid C after MoCp(CO)2(NO), by 0.74 eV an atom; and MoO2 after O3, by 1.54 eV an atom. The model keeps such atoms on top, for another dose to remove, so a real film may be less pure, or that solid. With O2 or O3 alone, all 12 checked published processes of Co, Cu, Ni and W gave oxides, which can't grow in these cycles, so the growth of metallic Mo is probably false. As the precursor lands, a ligand already lets go of much of its hold on the metal, so its binding includes that, and its first barriers aren't those of the whole molecule. Whether a search finds such a form is partly chance, and can make similar precursors' binding differ by over 2 eV. The precursor's carbon has no sink in the model's main runs, so any that stays shuts the face, and limits the growth by assumption. A lack of deposition by the precursor alone, or a window's upper end, is therefore no sign that it's stable. In the other limit, if its carbon can also become graphite with no barrier, which may be too easy, the precursor alone first goes on depositing at 300 °C in rev-vdW-DF2. Only bare C atoms and chains become graphite, so any other fragments can jam the face, and delay that by over 100 K. MoO3 leaves as fast as its vapour pressure in the model allows at 625 to 650 °C in rev-vdW-DF2; 350 to 375 °C in RPBE. That rate is an upper bound, and the pressure can be several powers of ten off, so any etching, onset or end of growth there is unsure. Up to 400 °C the film is etched as MoO3 in only some functionals (375 °C in RPBE), so that may be their error. At 375 °C that gas's vapour pressure is about 1e-15 Pa in rev-vdW-DF2, 1e-18 Pa in r²SCAN+rVV10, 1e-16 Pa in optB88-vdW and 1e-4 Pa in RPBE. Near or below the simulated amounts of O*, DFT's layers rebuild the face or react, so their saturation is unsure, and a real face may go on reacting.", "rev-vdW-DF2": 598.0, "r²SCAN+rVV10": 648.0, "optB88-vdW": 623.0, "RPBE": 673.0}, {"member": "O3 and then H2", "note": "With shared crowding, 898 K. The cycles already deposit from 548 K in rev-vdW-DF2 (solid MoO2), 573 K in r²SCAN+rVV10 (solid MoO2) and 548 K in optB88-vdW (solid MoO2), and only the favouring of that solid keeps this from counting. How much of it would form wasn't calculated. At 375 °C rev-vdW-DF2 favours solid C after MoCp(CO)2(NO), by 0.74 eV an atom; and MoO2 after O3, by 1.54 eV an atom. The model keeps such atoms on top, for another dose to remove, so a real film may be less pure, or that solid. As the precursor lands, a ligand already lets go of much of its hold on the metal, so its binding includes that, and its first barriers aren't those of the whole molecule. Whether a search finds such a form is partly chance, and can make similar precursors' binding differ by over 2 eV. The precursor's carbon has no sink in the model's main runs, so any that stays shuts the face, and limits the growth by assumption. A lack of deposition by the precursor alone, or a window's upper end, is therefore no sign that it's stable. In the other limit, if its carbon can also become graphite with no barrier, which may be too easy, the precursor alone first goes on depositing at 300 °C in rev-vdW-DF2. Only bare C atoms and chains become graphite, so any other fragments can jam the face, and delay that by over 100 K. MoO3 leaves as fast as its vapour pressure in the model allows at 625 to 650 °C in rev-vdW-DF2; 300 to 375 °C in RPBE. That rate is an upper bound, and the pressure can be several powers of ten off, so any etching, onset or end of growth there is unsure. At 325 °C in RPBE the cycles don't settle, but swing, and their mean is given. Such swings need the model's uniform layer, and may not be real. Up to 400 °C the film is etched as MoO3 in only some functionals (375 °C in RPBE), so that may be their error. At 375 °C that gas's vapour pressure is about 1e-15 Pa in rev-vdW-DF2, 1e-18 Pa in r²SCAN+rVV10, 1e-16 Pa in optB88-vdW and 1e-4 Pa in RPBE. Near or below the simulated amounts of O*, DFT's layers rebuild the face or react, so their saturation is unsure, and a real face may go on reacting.", "rev-vdW-DF2": 598.0, "r²SCAN+rVV10": 623.0, "optB88-vdW": 623.0, "RPBE": 598.0}], "agreement": {"margin": 25.0, "all methods but RPBE": {"on_each_member's_sign": {"agree": 6, "disagree": 0}, "on_each_pair's_order": {"agree": 5, "disagree": 0, "too_close_to_tell": 10}}, "all methods": {"on_each_member's_sign": {"agree": 6, "disagree": 0}, "on_each_pair's_order": {"agree": 3, "disagree": 0, "too_close_to_tell": 12}}, "r²SCAN+rVV10 against rev-vdW-DF2": {"on_each_member's_sign": {"agree": 6, "disagree": 0}, "on_each_pair's_order": {"agree": 5, "disagree": 0, "too_close_to_tell": 10}, "mean_difference": 33.3, "mean_absolute_difference_as_percent_of_the_mean_size": 5.2, "mean_absolute_difference_in_changes_between_members_as_percent_of_their_mean_size": 31.1}, "optB88-vdW against rev-vdW-DF2": {"on_each_member's_sign": {"agree": 6, "disagree": 0}, "on_each_pair's_order": {"agree": 5, "disagree": 0, "too_close_to_tell": 10}, "mean_difference": 29.2, "mean_absolute_difference_as_percent_of_the_mean_size": 4.6, "mean_absolute_difference_in_changes_between_members_as_percent_of_their_mean_size": 11.1}, "RPBE against rev-vdW-DF2": {"on_each_member's_sign": {"agree": 6, "disagree": 0}, "on_each_pair's_order": {"agree": 3, "disagree": 0, "too_close_to_tell": 12}, "mean_difference": -8.33, "mean_absolute_difference_as_percent_of_the_mean_size": 10.5, "mean_absolute_difference_in_changes_between_members_as_percent_of_their_mean_size": 151.1}}}, {"quantity": "the width of the film's window of self-limited growth up to 400 °C, in K (25 for each temperature in it)", "methods_and_checks": ["Our own mean-field simulations of thermal ALD on one face of the film, every 25 °C from 50 to 650 °C, with rate constants from plane-wave DFT: rev-vdW-DF2's structures and vibrations, and each functional's single points. Doses are 10 Pa of the precursor for 2 s and 100 Pa of each co-reactant for 10 s. optB88-vdW is close kin to rev-vdW-DF2, and RPBE has no dispersion, which can give a molecule a false barrier to landing. The model has only the film's own surface and buries free carbon only where a quantity says so, so it can miss the decomposition that ends a real window. It assumes that by-products never return, so that an uphill cycle can run, that a dose of Si or B limits itself, and that just one layer of a compound film can react in a cycle, and mixes freely. It also assumes that H and a co-reactant's own species don't crowd the precursor's, though in DFT's layers they do. Many windows rest on that, so a note gives rev-vdW-DF2's value with shared crowding where it differs. Each cycle has its own list of steps, whose choice can change a carbon-bearing precursor's growth hundreds of times, and decide whether there is any. A full layer can jam, since a step's products need their whole size in it, which can give a false lack of growth. Growth can be very sensitive to those sizes: making one residue 7% smaller cut one cycle's a hundredfold, and giving fragments that differ only in H their own sizes, in place of one, moved some onsets by over 200 K, in several functionals alike. Growth counts as the film's where it's near its composition, the precursor doesn't go on depositing with its residues, and no one foreign solid stays favoured, with over one atom a nm² of its foreign elements on the face, through all the doses (in unlimited growth, the precursor's) of the last cycle, or of most of the last ones where they swing. One usually is after some dose, so a real film may be impure. Growth doesn't count as self-limited where a longer dose of the precursor, or of a co-reactant with Al or Zn, was found to raise the deposit steeply, to several layers. All four functionals put every checked deposition from a halide, a carbonyl or RuO4 too far uphill, by about half of its enthalpy's mean size, so a lack of growth, or etching, may be false even where they agree. This model missed our pass mark against published processes (70% of each outcome right, and temperatures within 50 K, better than guessing their median and 75% in order). So did an earlier version, whose cases guided its changes. It ran at its own doses, on flat faces, and is fitted to no case, but wasn't built blind to any. Growth counted, self-limited or not, at any temperature that the paper tried, unless one foreign solid stayed favoured. The figures are rev-vdW-DF2's. Its new cases are too few for a pass. Of 6 processes that grew the metal, it grew it in 3, but all of those are just old cases with one more dose. In 6 that grew an oxide or a nitride, it grew no metal, but nothing else either. For 7 precursors, its temperatures of decomposition were a mean 219 K from the published ones (42% of the absolute temperature; +162 K with its sign), or 120 K (23%; +40 K) if their carbon can become graphite, against 85 K for guessing their median. Many of the published ones are only upper bounds, and one is disputed. On the old cases, which are no test of the changes, it grew the metal in 19 of the 24 that did (RPBE in 4, and rev-vdW-DF2 in 2 if every adsorbate crowds every other), and wrongly in 3 of the 11 that didn't. It was off by 78 K (16%; +58 K) in 18 lowest reported temperatures of growth, against 47 K for guessing, and by 267 K (50%; +255 K) in 8 of decomposition, or 126 K (24%; +37 K) with graphite, against 86 K. Temperatures outside 50 to 650 °C count as those ends, and without graphite 9 of the 15 precursors didn't decompose below 650 °C. Most of the processes that grew the metal burn the ligands of Ru, Rh or Ir, and none confirms the model's growth from a chloride, or of a silicide or an aluminide. The model also missed our pass mark on published processes for Co, Cu, Ni, Pt, W and four nitrides, with no silicide or aluminide among them. They were listed beforehand, but the model was then changed after runs on closely related cycles, and a few weren't calculated. In rev-vdW-DF2 it grew the metal in 13 of 15 that did (7 if every adsorbate crowds every other, and 4 in RPBE), though two of those were only a Cu precursor's own decomposition. The count stayed at 13 until more of nitrogen's steps were added, which made it 14, but that came after these results had been seen, so the gain is no test. It grew the metal in just 2 of 12 more that had been set aside as poorer tests. It grew a conducting nitride in 2 of 10 that did, and only from 450 °C. Of 28 that gave an oxide, another nitride or nothing, it wrongly grew the conductor in 11 (4 with that crowding), and nothing in 14. With O₂ or O₃ as the only co-reactant, all 12 processes of Co, Cu, Ni and W really gave oxides, but it gave the metal in 7. It was off by a mean 122 K (23% of the absolute temperature; +89 K with its sign) in 11 lowest reported temperatures of growth, most of all on the nitrides, against 79 K for guessing their median. In 11 temperatures of decomposition, many only bounds and none on Cu or Ni, it was off by 264 K (51%; +264 K), or 135 K (26%; +84 K) with graphite, against 66 K. Those figures count as 650 °C the 2 that didn't grow below that, and the 7 that didn't decompose (1 with graphite)."], "members": [{"member": "CH3OH", "note": "As the precursor lands, a ligand already lets go of much of its hold on the metal, so its binding includes that, and its first barriers aren't those of the whole molecule. Whether a search finds such a form is partly chance, and can make similar precursors' binding differ by over 2 eV. The precursor's carbon has no sink in the model's main runs, so any that stays shuts the face, and limits the growth by assumption. A lack of deposition by the precursor alone, or a window's upper end, is therefore no sign that it's stable. In the other limit, if its carbon can also become graphite with no barrier, which may be too easy, the precursor alone first goes on depositing at 300 °C in rev-vdW-DF2. Only bare C atoms and chains become graphite, so any other fragments can jam the face, and delay that by over 100 K.", "rev-vdW-DF2": 0.0, "r²SCAN+rVV10": 0.0, "optB88-vdW": 0.0, "RPBE": 0.0}, {"member": "H2", "note": "As the precursor lands, a ligand already lets go of much of its hold on the metal, so its binding includes that, and its first barriers aren't those of the whole molecule. Whether a search finds such a form is partly chance, and can make similar precursors' binding differ by over 2 eV. The precursor's carbon has no sink in the model's main runs, so any that stays shuts the face, and limits the growth by assumption. A lack of deposition by the precursor alone, or a window's upper end, is therefore no sign that it's stable. In the other limit, if its carbon can also become graphite with no barrier, which may be too easy, the precursor alone first goes on depositing at 300 °C in rev-vdW-DF2. Only bare C atoms and chains become graphite, so any other fragments can jam the face, and delay that by over 100 K.", "rev-vdW-DF2": 0.0, "r²SCAN+rVV10": 0.0, "optB88-vdW": 0.0, "RPBE": 0.0}, {"member": "H2O", "note": "With shared crowding, 0 K. The precursor's own deposition leaves 50 K of rev-vdW-DF2's window if its carbon can also become graphite with no barrier. At 375 °C rev-vdW-DF2 favours solid C after MoCp(CO)2(NO), by 0.70 eV an atom; and MoO2 after H2O, by 0.63 eV an atom. The model keeps such atoms on top, for another dose to remove, so a real film may be less pure, or that solid. As the precursor lands, a ligand already lets go of much of its hold on the metal, so its binding includes that, and its first barriers aren't those of the whole molecule. Whether a search finds such a form is partly chance, and can make similar precursors' binding differ by over 2 eV. The precursor's carbon has no sink in the model's main runs, so any that stays shuts the face, and limits the growth by assumption. A lack of deposition by the precursor alone, or a window's upper end, is therefore no sign that it's stable. In the other limit, if its carbon can also become graphite with no barrier, which may be too easy, the precursor alone first goes on depositing at 300 °C in rev-vdW-DF2. Only bare C atoms and chains become graphite, so any other fragments can jam the face, and delay that by over 100 K. Near or below the simulated amounts of N* and O*, DFT's layers rebuild the face or react, so their saturation is unsure, and a real face may go on reacting.", "rev-vdW-DF2": 100.0, "r²SCAN+rVV10": 50.0, "optB88-vdW": 75.0, "RPBE": 175.0}, {"member": "HCOOH", "note": "As the precursor lands, a ligand already lets go of much of its hold on the metal, so its binding includes that, and its first barriers aren't those of the whole molecule. Whether a search finds such a form is partly chance, and can make similar precursors' binding differ by over 2 eV. The precursor's carbon has no sink in the model's main runs, so any that stays shuts the face, and limits the growth by assumption. A lack of deposition by the precursor alone, or a window's upper end, is therefore no sign that it's stable. In the other limit, if its carbon can also become graphite with no barrier, which may be too easy, the precursor alone first goes on depositing at 300 °C in rev-vdW-DF2. Only bare C atoms and chains become graphite, so any other fragments can jam the face, and delay that by over 100 K. At 275 °C in r²SCAN+rVV10 the cycles don't settle, but swing, and their mean is given. Such swings need the model's uniform layer, and may not be real. Near or below the simulated amounts of N* and O*, DFT's layers rebuild the face or react, so their saturation is unsure, and a real face may go on reacting.", "rev-vdW-DF2": 0.0, "r²SCAN+rVV10": 0.0, "optB88-vdW": 0.0, "RPBE": 25.0}, {"member": "N2H4", "note": "As the precursor lands, a ligand already lets go of much of its hold on the metal, so its binding includes that, and its first barriers aren't those of the whole molecule. Whether a search finds such a form is partly chance, and can make similar precursors' binding differ by over 2 eV. The precursor's carbon has no sink in the model's main runs, so any that stays shuts the face, and limits the growth by assumption. A lack of deposition by the precursor alone, or a window's upper end, is therefore no sign that it's stable. In the other limit, if its carbon can also become graphite with no barrier, which may be too easy, the precursor alone first goes on depositing at 300 °C in rev-vdW-DF2. Only bare C atoms and chains become graphite, so any other fragments can jam the face, and delay that by over 100 K. Near or below the simulated amounts of N*, DFT's layers rebuild the face or react, so their saturation is unsure, and a real face may go on reacting.", "rev-vdW-DF2": 0.0, "r²SCAN+rVV10": 0.0, "optB88-vdW": 0.0, "RPBE": 0.0}, {"member": "NH3", "note": "As the precursor lands, a ligand already lets go of much of its hold on the metal, so its binding includes that, and its first barriers aren't those of the whole molecule. Whether a search finds such a form is partly chance, and can make similar precursors' binding differ by over 2 eV. The precursor's carbon has no sink in the model's main runs, so any that stays shuts the face, and limits the growth by assumption. A lack of deposition by the precursor alone, or a window's upper end, is therefore no sign that it's stable. In the other limit, if its carbon can also become graphite with no barrier, which may be too easy, the precursor alone first goes on depositing at 300 °C in rev-vdW-DF2. Only bare C atoms and chains become graphite, so any other fragments can jam the face, and delay that by over 100 K. Near or below the simulated amounts of N*, DFT's layers rebuild the face or react, so their saturation is unsure, and a real face may go on reacting.", "rev-vdW-DF2": 0.0, "r²SCAN+rVV10": 0.0, "optB88-vdW": 0.0, "RPBE": 0.0}, {"member": "O2", "note": "With shared crowding, 0 K. The precursor's own deposition leaves 50 K of rev-vdW-DF2's window if its carbon can also become graphite with no barrier. At 375 °C rev-vdW-DF2 favours solid C after MoCp(CO)2(NO), by 0.74 eV an atom; and MoO2 after O2, by 1.53 eV an atom. The model keeps such atoms on top, for another dose to remove, so a real film may be less pure, or that solid. With O2 or O3 alone, all 12 checked published processes of Co, Cu, Ni and W gave oxides, which can't grow in these cycles, so the growth of metallic Mo is probably false. As the precursor lands, a ligand already lets go of much of its hold on the metal, so its binding includes that, and its first barriers aren't those of the whole molecule. Whether a search finds such a form is partly chance, and can make similar precursors' binding differ by over 2 eV. The precursor's carbon has no sink in the model's main runs, so any that stays shuts the face, and limits the growth by assumption. A lack of deposition by the precursor alone, or a window's upper end, is therefore no sign that it's stable. In the other limit, if its carbon can also become graphite with no barrier, which may be too easy, the precursor alone first goes on depositing at 300 °C in rev-vdW-DF2. Only bare C atoms and chains become graphite, so any other fragments can jam the face, and delay that by over 100 K. MoO3 leaves as fast as its vapour pressure in the model allows at 625 to 650 °C in rev-vdW-DF2; 350 to 375 °C in RPBE. That rate is an upper bound, and the pressure can be several powers of ten off, so any etching, onset or end of growth there is unsure. Up to 400 °C the film is etched as MoO3 in only some functionals (375 °C in RPBE), so that may be their error. At 375 °C that gas's vapour pressure is about 1e-15 Pa in rev-vdW-DF2, 1e-18 Pa in r²SCAN+rVV10, 1e-16 Pa in optB88-vdW and 1e-4 Pa in RPBE. Near or below the simulated amounts of O*, DFT's layers rebuild the face or react, so their saturation is unsure, and a real face may go on reacting.", "rev-vdW-DF2": 100.0, "r²SCAN+rVV10": 50.0, "optB88-vdW": 75.0, "RPBE": 0.0}, {"member": "O2 and then H2", "note": "With shared crowding, 0 K. The precursor's own deposition leaves 0 K of rev-vdW-DF2's window if its carbon can also become graphite with no barrier. At 375 °C rev-vdW-DF2 favours solid C after MoCp(CO)2(NO), by 0.74 eV an atom; and MoO2 after O2, by 1.53 eV an atom. The model keeps such atoms on top, for another dose to remove, so a real film may be less pure, or that solid. As the precursor lands, a ligand already lets go of much of its hold on the metal, so its binding includes that, and its first barriers aren't those of the whole molecule. Whether a search finds such a form is partly chance, and can make similar precursors' binding differ by over 2 eV. The precursor's carbon has no sink in the model's main runs, so any that stays shuts the face, and limits the growth by assumption. A lack of deposition by the precursor alone, or a window's upper end, is therefore no sign that it's stable. In the other limit, if its carbon can also become graphite with no barrier, which may be too easy, the precursor alone first goes on depositing at 300 °C in rev-vdW-DF2. Only bare C atoms and chains become graphite, so any other fragments can jam the face, and delay that by over 100 K. MoO3 leaves as fast as its vapour pressure in the model allows at 625 to 650 °C in rev-vdW-DF2; 300 to 375 °C in RPBE. That rate is an upper bound, and the pressure can be several powers of ten off, so any etching, onset or end of growth there is unsure. At 325 °C in RPBE the cycles don't settle, but swing, and their mean is given. Such swings need the model's uniform layer, and may not be real. Up to 400 °C the film is etched as MoO3 in only some functionals (375 °C in RPBE), so that may be their error. At 375 °C that gas's vapour pressure is about 1e-15 Pa in rev-vdW-DF2, 1e-18 Pa in r²SCAN+rVV10, 1e-16 Pa in optB88-vdW and 1e-4 Pa in RPBE. Near or below the simulated amounts of O*, DFT's layers rebuild the face or react, so their saturation is unsure, and a real face may go on reacting.", "rev-vdW-DF2": 100.0, "r²SCAN+rVV10": 75.0, "optB88-vdW": 75.0, "RPBE": 75.0}, {"member": "O3", "note": "With shared crowding, 0 K. The precursor's own deposition leaves 50 K of rev-vdW-DF2's window if its carbon can also become graphite with no barrier. At 375 °C rev-vdW-DF2 favours solid C after MoCp(CO)2(NO), by 0.74 eV an atom; and MoO2 after O3, by 1.54 eV an atom. The model keeps such atoms on top, for another dose to remove, so a real film may be less pure, or that solid. With O2 or O3 alone, all 12 checked published processes of Co, Cu, Ni and W gave oxides, which can't grow in these cycles, so the growth of metallic Mo is probably false. As the precursor lands, a ligand already lets go of much of its hold on the metal, so its binding includes that, and its first barriers aren't those of the whole molecule. Whether a search finds such a form is partly chance, and can make similar precursors' binding differ by over 2 eV. The precursor's carbon has no sink in the model's main runs, so any that stays shuts the face, and limits the growth by assumption. A lack of deposition by the precursor alone, or a window's upper end, is therefore no sign that it's stable. In the other limit, if its carbon can also become graphite with no barrier, which may be too easy, the precursor alone first goes on depositing at 300 °C in rev-vdW-DF2. Only bare C atoms and chains become graphite, so any other fragments can jam the face, and delay that by over 100 K. MoO3 leaves as fast as its vapour pressure in the model allows at 625 to 650 °C in rev-vdW-DF2; 350 to 375 °C in RPBE. That rate is an upper bound, and the pressure can be several powers of ten off, so any etching, onset or end of growth there is unsure. Up to 400 °C the film is etched as MoO3 in only some functionals (375 °C in RPBE), so that may be their error. At 375 °C that gas's vapour pressure is about 1e-15 Pa in rev-vdW-DF2, 1e-18 Pa in r²SCAN+rVV10, 1e-16 Pa in optB88-vdW and 1e-4 Pa in RPBE. Near or below the simulated amounts of O*, DFT's layers rebuild the face or react, so their saturation is unsure, and a real face may go on reacting.", "rev-vdW-DF2": 100.0, "r²SCAN+rVV10": 50.0, "optB88-vdW": 75.0, "RPBE": 25.0}, {"member": "O3 and then H2", "note": "With shared crowding, 0 K. The precursor's own deposition leaves 0 K of rev-vdW-DF2's window if its carbon can also become graphite with no barrier. At 375 °C rev-vdW-DF2 favours solid C after MoCp(CO)2(NO), by 0.74 eV an atom; and MoO2 after O3, by 1.54 eV an atom. The model keeps such atoms on top, for another dose to remove, so a real film may be less pure, or that solid. As the precursor lands, a ligand already lets go of much of its hold on the metal, so its binding includes that, and its first barriers aren't those of the whole molecule. Whether a search finds such a form is partly chance, and can make similar precursors' binding differ by over 2 eV. The precursor's carbon has no sink in the model's main runs, so any that stays shuts the face, and limits the growth by assumption. A lack of deposition by the precursor alone, or a window's upper end, is therefore no sign that it's stable. In the other limit, if its carbon can also become graphite with no barrier, which may be too easy, the precursor alone first goes on depositing at 300 °C in rev-vdW-DF2. Only bare C atoms and chains become graphite, so any other fragments can jam the face, and delay that by over 100 K. MoO3 leaves as fast as its vapour pressure in the model allows at 625 to 650 °C in rev-vdW-DF2; 300 to 375 °C in RPBE. That rate is an upper bound, and the pressure can be several powers of ten off, so any etching, onset or end of growth there is unsure. At 325 °C in RPBE the cycles don't settle, but swing, and their mean is given. Such swings need the model's uniform layer, and may not be real. Up to 400 °C the film is etched as MoO3 in only some functionals (375 °C in RPBE), so that may be their error. At 375 °C that gas's vapour pressure is about 1e-15 Pa in rev-vdW-DF2, 1e-18 Pa in r²SCAN+rVV10, 1e-16 Pa in optB88-vdW and 1e-4 Pa in RPBE. Near or below the simulated amounts of O*, DFT's layers rebuild the face or react, so their saturation is unsure, and a real face may go on reacting.", "rev-vdW-DF2": 100.0, "r²SCAN+rVV10": 75.0, "optB88-vdW": 75.0, "RPBE": 75.0}], "agreement": {"margin": 25.0, "all methods but RPBE": {"on_each_member's_sign": {"agree": 5, "disagree": 0, "too_close_to_tell": 5}, "on_each_pair's_order": {"agree": 25, "disagree": 0, "too_close_to_tell": 20}}, "all methods": {"on_each_member's_sign": {"agree": 3, "disagree": 0, "too_close_to_tell": 7}, "on_each_pair's_order": {"agree": 15, "disagree": 0, "too_close_to_tell": 30}}, "r²SCAN+rVV10 against rev-vdW-DF2": {"on_each_member's_sign": {"agree": 5, "disagree": 0, "too_close_to_tell": 5}, "on_each_pair's_order": {"agree": 25, "disagree": 0, "too_close_to_tell": 20}, "mean_difference": -20.0, "mean_absolute_difference_as_percent_of_the_mean_size": 40.0, "mean_absolute_difference_in_changes_between_members_as_percent_of_their_mean_size": 46.0}, "optB88-vdW against rev-vdW-DF2": {"on_each_member's_sign": {"agree": 5, "disagree": 0, "too_close_to_tell": 5}, "on_each_pair's_order": {"agree": 25, "disagree": 0, "too_close_to_tell": 20}, "mean_difference": -12.5, "mean_absolute_difference_as_percent_of_the_mean_size": 25.0, "mean_absolute_difference_in_changes_between_members_as_percent_of_their_mean_size": 25.0}, "RPBE against rev-vdW-DF2": {"on_each_member's_sign": {"agree": 3, "disagree": 0, "too_close_to_tell": 7}, "on_each_pair's_order": {"agree": 15, "disagree": 0, "too_close_to_tell": 30}, "mean_difference": -12.5, "mean_absolute_difference_as_percent_of_the_mean_size": 65.0, "mean_absolute_difference_in_changes_between_members_as_percent_of_their_mean_size": 99.0}}}]}